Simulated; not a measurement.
{"formula": "Cs3AuTe2", "space_group": "R-3c", "property": "band gap", "method": {"name": "HSE06, without phonons or spin–orbit coupling, but for the values that name the coupling", "program": "dft", "known_error": "In our tests on 150 semiconductors to which it gave 1 to 4 eV, HSE06 missed the measured gap by 0.3 eV on average, and was up to about 1 eV too narrow in ionic ones."}, "notes": ["The change that spin–orbit coupling makes to the gap is from HSE06 made self-consistent with it.", "In our tests on 16 gaps under 4 eV, HSE06 with the coupling was 0.2 eV narrower than measured on average, and it can be 1 eV narrower in an ionic crystal."], "structure": {"cell": {"a": 10.362, "c": 19.61}, "sites": [["Cs", "18e", 0.2979, 0, 0.25], ["Au", "6b", 0, 0, 0], ["Te", "12c", 0, 0, 0.1325]], "relaxed_in": "r²SCAN+rVV10", "starting_structure": "a guess, made by putting other elements into another crystal's structure, and relaxing or resizing it with learned potentials"}, "values": {"band_gap_eV": 2.76, "gap_type": "direct", "valence_top_at": "Γ", "conduction_bottom_at": "Γ", "least_direct_gap_eV": 2.76, "band_gap_with_spin_orbit_eV": 2.54, "least_direct_gap_with_spin_orbit_eV": 2.54}, "ground_state": {"method": "r²SCAN+rVV10", "program": "dft", "energy_above_hull_meV_per_atom": 0, "band_gap_eV": 2.25, "band_gap_with_spin_orbit_eV": 2.04, "magnetic_order": "none"}, "run_times": {"this_property": ["HSE06 single point with band energies (12 atoms, 3×3×3 k-mesh, bands at 3 k-points): 31 s on 16 vCPUs (AMD EPYC).", "HSE06 single point (12 atoms, 9 k-points): 9 s on 16 vCPUs (AMD EPYC).", "HSE06+SOC single point (12 atoms, 9 k-points): 53 s on 16 vCPUs (AMD EPYC).", "Together these used 25 vCPU-minutes."]}}